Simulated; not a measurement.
{"formula": "Ra2SrF6", "space_group": "Immm", "property": "effective masses", "method": {"name": "r²SCAN without spin–orbit coupling or phonons, as the bare bands' conductivity masses, averaged over each edge's carriers at 300 K", "program": "The DFT code and BoltzTraP2 26.3.1"}, "notes": ["A carrier's mass is the harmonic mean over directions.", "The distance to the next band is the least at one k-point, among the states within 0.1 eV of the edge.", "Spin–orbit coupling on its heavy atoms can change the masses markedly.", "Coordinates of k are in the reciprocal axes of the conventional cell.", "The remaining notes are on the crystal's structure and ground state.", "Nearly all the compounds of Ra from which the hull is built are copies of like elements' compounds, so a missing competing phase is likelier than usual.", "The gap of a halide in r²SCAN is typically 25 to 35% too narrow, by our tests.", "With spin–orbit coupling a gap in r²SCAN is usually too narrow, so it needn't be nearer the real one than the gap without."], "caution": "Some of these results are doubtful; see the notes after them.", "structure": {"cell": {"a": 4.375, "b": 6.227, "c": 13.073}, "sites": [["Ra", "4i", 0, 0, 0.3361], ["Sr", "2a", 0, 0, 0], ["F", "4h", 0, 0.2732, 0.5], ["F", "8l", 0, 0.2375, 0.1569]], "relaxed_in": "r²SCAN", "starting_structure": "a guess, made by putting other elements into another crystal's structure, with its cell estimated from like compounds, by learned potentials and a fit to DFT's volumes"}, "values": {"electron_mass_mₑ": 0.46, "electron_masses_by_direction_mₑ": {"along a": 0.45, "along c": 0.46, "along b": 0.48}, "electron_density_of_states_mass_mₑ": 0.46, "effective_density_of_conduction_states_at_300_K_per_cm3": 7.8e+18, "conduction_bottom_at": "Γ", "distance_to_the_next_conduction_band_eV": 1.25, "hole_mass_mₑ": 9.9, "hole_masses_by_direction_mₑ": {"along b": 6.8, "along a": 8.2, "along c": 28}, "hole_density_of_states_mass_mₑ": 15, "effective_density_of_valence_states_at_300_K_per_cm3": 1.4e+21, "valence_top_at": "near k = (0.54, 0, 0)", "distance_to_the_next_valence_band_eV": 0.0}, "ground_state": {"method": "r²SCAN", "program": "dft", "energy_above_hull_meV_per_atom": 23, "magnetic_order": "none"}, "notes_on_the_results": {"on_the_method": {"known_error": "We have no test on bands as narrow as its holes', whose masses depend strongly on the functional, and whose real carriers often hop as small polarons, while in our tests the electrons' masses of 12 semiconductors were 8% off HSE06's."}}, "run_times": {"this_property": ["r²SCAN single point with band energies, 3 runs (9 atoms, 48 k-points): from 9 s (bands at 1 k-point) to 27 s (bands at 101 k-points) on 4 vCPUs (Intel Xeon), summing to 53 s.", "r²SCAN single point with band energies, 3 runs (9 atoms, 48 k-points): from 11 s to 18 s (both of those: bands at 320 k-points) on 16 vCPUs (Intel Xeon), summing to 46 s.", "BoltzTraP2, band interpolation and Boltzmann transport (9 atoms, 9 bands, 408 irreducible k-points): 8 s on 4 vCPUs (AMD EPYC).", "Together these used 16 vCPU-minutes."]}}